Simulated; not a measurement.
{"formula": "Ra2AsBr", "space_group": "R-3m", "property": "band gap", "method": {"name": "HSE06, without phonons or spin–orbit coupling, but for the values that name the coupling", "program": "dft", "known_error": "In our tests on 150 semiconductors to which it gave 1 to 4 eV, HSE06 missed the measured gap by 0.3 eV on average, and was up to about 1 eV too narrow in ionic ones."}, "notes": ["The change that spin–orbit coupling makes to the gap is from HSE06 made self-consistent with it.", "In our tests on 16 gaps under 4 eV, HSE06 with the coupling was 0.2 eV narrower than measured on average, and it can be 1 eV narrower in an ionic crystal.", "Coordinates of k are in the reciprocal axes of the conventional cell.", "The remaining notes are on the crystal's structure and ground state.", "Nearly all the compounds of Ra from which the hull is built are copies of like elements' compounds, so a missing competing phase is likelier than usual."], "values": {"band_gap_eV": 1.76, "gap_type": "indirect", "valence_top_at": "zone-boundary point k = (0, 0.5, 1)", "conduction_bottom_at": "Γ", "least_direct_gap_eV": 1.84, "least_direct_gap_at": "zone-boundary point k = (0, 0.5, 1)", "band_gap_with_spin_orbit_eV": 1.64, "least_direct_gap_with_spin_orbit_eV": 1.73}, "structure": {"cell": {"a": 4.906, "c": 23.971}, "sites": [["Ra", "6c", 0, 0, 0.2598], ["As", "3a", 0, 0, 0], ["Br", "3b", 0, 0, 0.5]], "relaxed_in": "r²SCAN+rVV10", "starting_structure": "a guess, made by putting other elements into another crystal's structure, with its cell estimated from like compounds, by learned potentials and a fit to DFT's volumes"}, "ground_state": {"method": "r²SCAN+rVV10", "program": "dft", "energy_above_hull_meV_per_atom": 0, "band_gap_eV": 1.4, "band_gap_with_spin_orbit_eV": 1.3, "magnetic_order": "none"}, "run_times": {"this_property": ["HSE06 single point with band energies, 2 runs (4 atoms): 10 s (25 k-points, bands at 1 k-point) and 11 s (108 k-points, bands at 2 k-points) on 16 vCPUs.", "HSE06+SOC single point with band energies (4 atoms, 25 k-points, bands at 1 k-point): 2.8 min on 32 vCPUs (Intel Xeon).", "Together these used 96 vCPU-minutes."]}}